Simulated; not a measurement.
{"title": "Ordered monolayers of R–PO(OH)₂ (R = octadecyl) on bare rutile GeO₂(110)", "method": "Plane-wave PAW DFT in VASP 6.6.1, at 0 K with no vibrations. rev-vdW-DF2 relaxed the structures, and r²SCAN+rVV10, optB88-vdW and BEEF-vdW are single points on those. The three vdW-DFs use VASP's recommended PAW datasets at 500 eV, and r²SCAN+rVV10 harder ones at 600 eV. The single points have real-space projectors, a dipole correction and on a metal a finer mesh of k-points than the relaxations. Smearing is Gaussian, of 0.15 eV on a metal and otherwise 0.03, and energies are extrapolated to none. At each density, rigid molecules with extended chains were packed from random starts, the learned potential PET-MAD-S with D3 relaxed and varied the best of those, and DFT relaxed the lowest few. The free molecule is the lowest of up to four conformers, with its chain extended. A second search on the potential began from the lowest arrangements of the heads and their protons that it had found with ethyl tails.", "known_errors": "This kind of calculation missed our marks against measured monolayers, each of which was compared at its measured density, or else at the one with the lowest energy per molecule. For 33 layers the change of work function was off by 0.5 to 0.6 eV (69 to 87%, by the functional), mostly too negative, which is about as poor as guessing one value. Only 8 of those were measured from a clean face, and there rev-vdW-DF2 was off by 0.4 eV (56%). The tilts of 22 were off by 23° (109%), mostly too large. The thicknesses of 13 were off by 18%, and the densities of 18 by 19%, both mostly too small. The energies are unchecked. A second, harder search of 55 random layers found a packing over 0.1 eV lower for 3 of them, by up to 0.3 eV (16%). It moved their changes of work function, which depend strongly on the packing, by about 0.14 eV (12%) on average, and by up to 1.6 eV. Finer k-points moved 16 layers' energies by at most 0.02 eV (0.3% on average). The layer is a perfect crystal with at most three molecules in its cell, on a flat face. So small a cell can space the heads unevenly, which overstates a layer's crowding. A real layer has disordered chains, domains and pinholes, and may rebuild the face, as thiolates do on Cu, Ag and Au by binding adatoms. The search started from the stated form of the head, with acidic protons free to move, so another form may be lower. No barrier to forming the layer, or to its falling apart, was calculated. The energies leave out the entropy that a gas loses on binding, and any solvent, so they don't by themselves say which density forms. ", "face": {"name": "bare rutile GeO₂(110)", "made": "The slab was cut from the bulk crystal, with 4 trilayers, of which the lowest 2 are held. Its back is bare and relaxed. It keeps the lattice constants of r²SCAN+rVV10, and was relaxed again in each layer's own cell.", "caveat": "Binding on this face changes with the number of layers. On the bare slab, split water is bound about 0.1 eV (7%) more weakly than with five or six."}, "molecule": {"formula": "C₁₈H₃₉O₃P", "smiles": "OP(=O)(O)CCCCCCCCCCCCCCCCCC", "R": "octadecyl"}, "equation": "R–PO(OH)₂ → RPO₃H* + H*", "notation": "* marks what is on the face, and a negative energy is downhill from the clean face and the gas. The H* is on one of the face's anions. A tilt is from the face's normal, and the thickness runs from the clean face's highest atom to each molecule's highest, both other than H, and is averaged over the cell's molecules. The change of work function is that of the vacuum level over the face, against that under the slab. It leaves out band bending.", "layers": [{"molecules_per_nm²": 4.2, "area_per_molecule_Å²": 23.8, "molecules_in_the_cell": 3, "k_points": "2×3", "energy_of_the_equation_per_molecule_eV": {"rev-vdW-DF2": -3.82, "r²SCAN+rVV10": -4.18, "optB88-vdW": -4.55, "BEEF-vdW": -2.92}, "energy_per_area_in_rev-vdW-DF2_eV_per_nm²": -16.1, "change_of_work_function_eV": {"rev-vdW-DF2": -2.7, "r²SCAN+rVV10": -2.76, "optB88-vdW": -2.7, "BEEF-vdW": -2.66}, "tilt_of_each_tail_degrees": [40, 43, 41], "thickness_Å": 19.5, "gauche_bonds_within_the_cell's_tails": 0, "each_molecule's_bonds_to_the_face_Å": ["O–Ge 1.94, O–Ge 1.98", "none", "O–Ge 1.95, O–Ge 2.00"], "packings_relaxed_with_the_potential": 477, "DFT's_other_packings_above_it_eV_per_molecule": [0.13, 0.16], "notes_on_the_results": {"doubts": ["Not every molecule has a bond to the face, going by distances.", "Protons moved as it relaxed. In each cell the molecules have given 2 to the face, where by the equation they give 3. The values are of the relaxed structure."]}}, {"molecules_per_nm²": 3.74, "area_per_molecule_Å²": 26.8, "molecules_in_the_cell": 2, "k_points": "2×3", "energy_of_the_equation_per_molecule_eV": {"rev-vdW-DF2": -4.02, "r²SCAN+rVV10": -4.43, "optB88-vdW": -4.77, "BEEF-vdW": -2.99}, "energy_per_area_in_rev-vdW-DF2_eV_per_nm²": -15.0, "change_of_work_function_eV": {"rev-vdW-DF2": -2.44, "r²SCAN+rVV10": -2.5, "optB88-vdW": -2.44, "BEEF-vdW": -2.41}, "tilt_of_each_tail_degrees": [50, 50], "thickness_Å": 16.8, "gauche_bonds_within_the_cell's_tails": 0, "each_molecule's_bonds_to_the_face_Å": ["O–Ge 1.92", "O–Ge 2.05, O–Ge 2.05"], "packings_relaxed_with_the_potential": 476, "DFT's_other_packings_above_it_eV_per_molecule": [0.07, 0.07, 0.21], "notes_on_the_results": {"doubts": ["Protons moved as it relaxed. In each cell the molecules have given 1 to the face, where by the equation they give 2. The values are of the relaxed structure."]}}, {"molecules_per_nm²": 2.8, "area_per_molecule_Å²": 35.7, "molecules_in_the_cell": 1, "k_points": "3×3", "energy_of_the_equation_per_molecule_eV": {"rev-vdW-DF2": -4.36, "r²SCAN+rVV10": -4.85, "optB88-vdW": -5.07, "BEEF-vdW": -3.38}, "energy_per_area_in_rev-vdW-DF2_eV_per_nm²": -12.2, "change_of_work_function_eV": {"rev-vdW-DF2": -2.37, "r²SCAN+rVV10": -2.43, "optB88-vdW": -2.37, "BEEF-vdW": -2.33}, "tilt_of_each_tail_degrees": [60], "thickness_Å": 13.2, "gauche_bonds_within_the_cell's_tails": 0, "each_molecule's_bonds_to_the_face_Å": ["O–Ge 1.94, O–Ge 2.00"], "packings_relaxed_with_the_potential": 240, "DFT's_other_packings_above_it_eV_per_molecule": [0.02, 0.13]}], "between_the_densities": {"molecules_per_nm²_with_the_lowest_energy_per_molecule": {"rev-vdW-DF2": 2.8, "r²SCAN+rVV10": 2.8, "optB88-vdW": 2.8, "BEEF-vdW": 2.8}, "one_density_is_within_0.05_eV_of_the_lowest_in_every_method": true, "energy_of_each_added_molecule_eV": {"from 2.80 to 3.74 per nm²": {"rev-vdW-DF2": -3.0, "r²SCAN+rVV10": -3.2, "optB88-vdW": -3.9, "BEEF-vdW": -1.8}, "from 3.74 to 4.20 per nm²": {"rev-vdW-DF2": -2.2, "r²SCAN+rVV10": -2.2, "optB88-vdW": -2.8, "BEEF-vdW": -2.4}}, "note": "An added molecule's energy is a small difference between two layers, which magnifies their errors several times."}, "structure_of_one_layer": {"molecules_per_nm²": 3.74, "cell_Å": [[-8.294, 1.68, 0.0], [1.318, -6.722, 0.0], [0.0, 0.0, 54.0]], "atoms_Å": ["O -4.15 0.84 1.00 held", "Ge -2.33 -1.68 2.46 held", "Ge -1.67 -5.04 2.07 held", "O -1.84 0.10 2.16 held", "O -2.81 -3.46 2.16 held", "O -4.15 0.84 3.44 held", "O -2.33 -1.68 4.26 held", "Ge -4.15 0.84 5.28 held", "Ge -3.49 -2.52 5.51 held", "O -2.38 -4.05 5.39 held", "O -0.95 -6.03 5.39 held", "O -2.33 -1.68 6.68 held", "O -4.16 0.85 7.30", "Ge -2.34 -1.67 8.63", "Ge -1.68 -5.03 8.51", "O -1.88 0.15 8.55", "O -2.79 -3.49 8.61", "O -4.14 0.82 9.77", "O -2.40 -1.61 10.54", "Ge -4.17 0.89 11.69", "Ge -3.57 -2.51 11.77", "O -2.42 -4.02 11.61", "O -0.98 -5.98 11.77", "O -2.33 -1.70 13.02", "O -0.51 -4.20 1.00 held", "Ge -0.00 -0.00 2.46 held", "Ge 0.66 -3.36 2.07 held", "O -6.49 -3.26 2.16 held", "O -0.49 -1.78 2.16 held", "O -0.51 -4.20 3.44 held", "O -0.00 -0.00 4.26 held", "Ge -0.51 -4.20 5.28 held", "Ge -1.16 -0.84 5.51 held", "O -0.06 -2.37 5.39 held", "O -6.92 -2.67 5.39 held", "O -0.00 -0.00 6.68 held", "O -0.52 -4.18 7.30", "Ge -0.01 0.02 8.62", "Ge 0.66 -3.35 8.52", "O -6.53 -3.21 8.53", "O -0.47 -1.81 8.61", "O -0.50 -4.22 9.76", "O -0.02 0.07 10.50", "Ge -0.54 -4.15 11.64", "Ge -1.16 -0.79 11.72", "O -0.09 -2.34 11.64", "O -6.98 -2.61 11.82", "O -0.05 -0.01 12.96", "O -6.47 -0.84 1.00 held", "Ge -4.65 -3.36 2.46 held", "Ge -5.31 0.00 2.07 held", "O -4.17 -1.58 2.16 held", "O -5.14 -5.14 2.16 held", "O -6.47 -0.84 3.44 held", "O -4.65 -3.36 4.26 held", "Ge -6.47 -0.84 5.28 held", "Ge -5.82 -4.20 5.51 held", "O -6.03 0.99 5.39 held", "O -4.60 -0.99 5.39 held", "O -4.65 -3.36 6.68 held", "O -6.49 -0.82 7.31", "Ge -4.67 -3.35 8.63", "Ge -5.32 0.01 8.53", "O -4.20 -1.53 8.55", "O -5.11 -5.17 8.59", "O -6.46 -0.85 9.79", "O -4.73 -3.29 10.52", "Ge -6.51 -0.80 11.73", "Ge -5.85 -4.18 11.82", "O -6.03 1.01 11.70", "O -4.62 -0.93 11.86", "O -4.67 -3.37 12.99", "O -6.10 -2.81 14.96", "P -6.22 -1.25 14.96", "O -6.67 -0.64 13.64", "O -4.82 -0.68 15.35", "C -7.40 -0.80 16.23", "C -7.32 0.67 16.67", "C -8.43 0.96 17.69", "C -8.39 2.36 18.27", "C -9.50 2.58 19.30", "C -9.49 3.97 19.95", "C -10.60 4.16 20.98", "C -10.59 5.54 21.62", "C -11.70 5.73 22.66", "C -11.71 7.12 23.28", "C -12.82 7.32 24.31", "C -12.83 8.71 24.93", "C -13.95 8.91 25.96", "C -13.95 10.29 26.60", "C -15.07 10.49 27.62", "C -15.05 11.86 28.30", "C -16.19 12.05 29.30", "C -16.17 13.42 29.97", "H -4.50 -0.01 14.64", "H -8.40 -1.01 15.81", "H -7.24 -1.47 17.09", "H -6.33 0.87 17.11", "H -7.43 1.34 15.80", "H -9.41 0.79 17.20", "H -8.36 0.22 18.51", "H -7.41 2.55 18.75", "H -8.48 3.10 17.45", "H -10.48 2.41 18.82", "H -9.41 1.82 20.10", "H -8.51 4.15 20.42", "H -9.59 4.74 19.16", "H -10.49 3.39 21.77", "H -11.58 3.98 20.50", "H -10.70 6.31 20.83", "H -9.61 5.73 22.10", "H -11.59 4.97 23.46", "H -12.68 5.54 22.19", "H -10.73 7.32 23.76", "H -11.82 7.88 22.48", "H -13.80 7.12 23.83", "H -12.72 6.56 25.11", "H -12.93 9.47 24.13", "H -11.86 8.91 25.42", "H -13.86 8.14 26.75", "H -14.93 8.73 25.47", "H -12.97 10.47 27.09", "H -14.04 11.06 25.81", "H -16.05 10.34 27.12", "H -15.00 9.70 28.40", "H -15.10 12.65 27.52", "H -14.08 12.00 28.81", "H -17.16 11.91 28.77", "H -16.14 11.26 30.06", "H -15.25 13.57 30.55", "H -16.22 14.23 29.22", "H -17.03 13.56 30.65", "O -2.67 -5.68 13.73", "P -1.41 -5.12 14.48", "O -0.81 -3.94 13.67", "O -0.34 -6.20 14.78", "C -1.93 -4.65 16.14", "C -2.88 -3.47 16.32", "C -3.10 -3.19 17.81", "C -4.00 -1.98 18.07", "C -4.19 -1.65 19.55", "C -5.08 -0.42 19.74", "C -5.32 -0.04 21.21", "C -6.20 1.19 21.38", "C -6.45 1.57 22.84", "C -7.33 2.80 23.01", "C -7.57 3.17 24.48", "C -8.44 4.40 24.67", "C -8.68 4.75 26.14", "C -9.56 5.98 26.34", "C -9.80 6.32 27.81", "C -10.67 7.56 28.03", "C -10.90 7.89 29.50", "C -11.74 9.15 29.71", "H 0.43 -6.36 14.05", "H -2.38 -5.57 16.55", "H -0.99 -4.49 16.70", "H -2.48 -2.56 15.83", "H -3.84 -3.67 15.83", "H -3.54 -4.09 18.29", "H -2.12 -3.03 18.30", "H -3.58 -1.10 17.55", "H -4.98 -2.16 17.61", "H -4.64 -2.51 20.08", "H -3.21 -1.47 20.03", "H -4.63 0.44 19.22", "H -6.06 -0.59 19.25", "H -4.34 0.14 21.70", "H -5.78 -0.90 21.74", "H -7.18 1.02 20.88", "H -5.74 2.05 20.85", "H -5.47 1.74 23.34", "H -6.91 0.71 23.36", "H -6.86 3.66 22.49", "H -8.30 2.64 22.51", "H -8.03 2.31 25.00", "H -6.59 3.33 24.98", "H -9.42 4.24 24.17", "H -7.98 5.27 24.16", "H -7.71 4.91 26.64", "H -9.15 3.88 26.65", "H -9.09 6.85 25.84", "H -10.53 5.83 25.84", "H -10.27 5.45 28.31", "H -8.83 6.47 28.32", "H -11.64 7.42 27.52", "H -10.19 8.43 27.53", "H -11.40 7.03 29.99", "H -9.92 8.01 30.01", "H -11.24 10.03 29.27", "H -12.73 9.05 29.23", "H -11.91 9.36 30.77", "H -1.80 -2.41 13.48", "H -5.43 -3.09 14.19"]}, "run_times": ["rev-vdW-DF2 relaxation of a molecule in VASP, with the learned potential PET-MAD-S choosing the steps, 3 runs (61 atoms): 573 to 789 s each on 32 vCPUs (AMD EPYC).", "single points of a molecule in VASP, in rev-vdW-DF2, optB88-vdW, BEEF-vdW (61 atoms): 480 s on 32 vCPUs (AMD EPYC).", "single points of a molecule in VASP, in r²SCAN+rVV10 (61 atoms): 666 s on 32 vCPUs (Intel Xeon).", "search over packings with the learned potential PET-MAD-S and D3, 20 runs (98 to 279 atoms): 987 to 6,870 s each on 32 vCPUs (AMD EPYC, Intel Xeon).", "rev-vdW-DF2 relaxation in VASP, with the learned potential PET-MAD-S choosing the steps, 16 runs (72 to 279 atoms): 536 to 6,300 s each on 32 vCPUs (AMD EPYC, Intel Xeon).", "single points in VASP, in rev-vdW-DF2, optB88-vdW, BEEF-vdW, 5 runs (72 to 279 atoms): 755 to 3,091 s each on 32 vCPUs (AMD EPYC, Intel Xeon).", "single points in VASP, in r²SCAN+rVV10, 6 runs (48 to 279 atoms): 962 to 4,386 s each on 32 vCPUs (AMD EPYC, Intel Xeon).", "single points in VASP, in rev-vdW-DF2, with spin, 3 runs (109 to 279 atoms): 534 to 3,068 s each on 32 vCPUs (AMD EPYC, Intel Xeon).", "search over packings with the learned potential PET-MAD-S and D3, 10 runs (61 to 109 atoms): 336 to 789 s each on 16 vCPUs (AMD EPYC).", "rev-vdW-DF2 relaxation in VASP, with the learned potential PET-MAD-S choosing the steps, 3 runs (48 atoms): 785 to 1,135 s each on 16 vCPUs (AMD EPYC, Intel Xeon).", "single points in VASP, in rev-vdW-DF2, optB88-vdW, BEEF-vdW (48 atoms): 2,046 s on 16 vCPUs (Intel Xeon)."]}